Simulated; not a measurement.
{"formula": "Hf2GeSb", "space_group": "P6_3/mmc", "property": "Bader charges", "method": {"name": "r²SCAN, with Bader's analysis of the density", "program": "our DFT code", "known_error": "In our tests on over 100 crystals, our DFT code's and VASP's mean charges of an element differed by 0.01 e in the median, and by about 0.3 e at most, in perchlorates, where our DFT code's match a calculation with all the electrons."}, "notes": ["A Bader charge is not an oxidation state: in a salt it's usually smaller, and in an alloy it also counts how the atoms share the space.", "Our own script averages the atoms' charges, and gives any maximum of the density on a bond between two like atoms of a non-metal or metalloid to those atoms.", "Electrons between the atoms, as in an electride, count as an atom's unless the density has a maximum there.", "The values leave out spin–orbit coupling."], "structure": {"cell": {"a": 3.924, "c": 13.189}, "sites": [["Hf", "4f", "1/3", "2/3", 0.6099], ["Ge", "2a", 0, 0, 0], ["Sb", "2c", "1/3", "2/3", 0.25]], "relaxed_in": "r²SCAN", "starting_structure": "a guess, made by putting other elements into another crystal's structure, and relaxing or resizing it with learned potentials"}, "values": {"mean_charges_e": {"Hf": 1.58, "Ge": -1.81, "Sb": -1.35}, "mean_basin_volumes_Å3": {"Hf": 15.2, "Ge": 26.0, "Sb": 31.5}}, "ground_state": {"method": "r²SCAN", "program": "our DFT code", "energy_above_hull_meV_per_atom": 0, "magnetic_order": "none"}, "run_times": {"this_property": ["Our DFT code, r²SCAN single point with Bader charges (8 atoms, 676 k-points): 27 s on 4 vCPUs (AMD EPYC)."]}}